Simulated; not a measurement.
{"material": "P6₃mc CdS(10-10) on F-43m YNiBi(100)", "family": "junctions of semiconductors and insulators", "design": {"substrate": "YNiBi", "film": "CdS", "fit": 1}, "method": "One abrupt interface between two stoichiometric slabs in vacuum, at 0 K, with the film strained to the substrate. Indices are on the axes of each space group's standard setting. Each crystal was relaxed beforehand in r²SCAN+rVV10 in VASP. The learned potential PET-MAD ranked its faces and endings, and with D3 chose the arrangement, and but for magnetic metals and some other magnets set the film's thinning and inner displacements and each slab's far face, which DFT holds as they are. r²SCAN+rVV10 in our DFT code (PAW, 480 eV, dipole correction) relaxed up to 6 Å on each side of the interface, and the same atoms of each slab alone, for up to three pairs of endings. The values are those of the pair with the highest work of separation less the cost of its two cuts, which is the potential's less what the bare slabs gain in DFT. Band edges are those of the unstrained bulk crystals in HSE06, plus any spin–orbit shift from r²SCAN in VASP, lined up by the atoms' potentials in each slab's middle, and followed to the interface along any field there.", "check_against_measurements": {"summary": "The valence offsets were compared with published measurements on 103 pairs, whatever face was measured, and the conduction offsets on 40, many of them derived from measured gaps. They were 0.91 and 0.93 eV off (root mean square). Half of the valence offsets were within 0.38 eV, but 19 missed by over 1 eV, and the worst by 3.9 eV. Sorted afterwards, those with a face that is said to be made neutral by a partly filled plane, or with a warning of a field, did no better than predicting no change, and those with a gap of over 6 eV were about 1.2 eV off. The work and the dipole are unchecked. About a fifth of the library was added after this comparison: most of its magnets, ordered alloys and semimetals, every crystal of over 24 atoms, and those with Pr, Nd or a noble gas.", "properties": {"valence offset": {"bar": "missed, with a mean error in a change of 0.92 eV, against a bar of 0.35 and 1.76 for predicting no change", "least_change_taken_as_resolved": "0.95 eV"}, "conduction offset": {"bar": "missed, with a mean error in a change of 0.70 eV, against a bar of 0.35 and 1.42 for predicting no change", "least_change_taken_as_resolved": "0.95 eV"}}}, "known_limit": "Our DFT code often warns that a k-mesh, which is shifted off Γ, lacks the crystal's symmetry. For 107 bulk crystals with that warning, the HSE06 gaps were within 0.1 eV of VASP's. Its effect on the slabs is untested.", "warnings": ["Spin–orbit coupling may close or invert YNiBi's gap, which these edges don't allow for, so they may be out by a few tenths of an eV.", "Nothing tests how far the two crystals would react in time, or whether this interface could be grown. Other faces, endings or oxygen contents can give very different values."], "caution": "Some of these results are doubtful; see the notes after them.", "substrate": {"formula": "YNiBi", "space_group": "F-43m", "lattice_lengths_A": [6.427, 6.427, 6.427], "face": "(100)", "cells_in_the_ending": 2, "outer_planes_before_relaxing": "Ni, Y₂Bi₂ at 1.6 Å", "on_the_relaxed_bare_face": "each element's outermost atom lies at a depth of 0.0 Å for Ni, 1.0 Å for Bi and 1.2 Å for Y", "hse06_gap_eV": 0.22, "r2scan_rvv10_gap_without_spin_orbit_coupling_eV": 0.3, "spin_orbit_coupling_included": true, "bare_ionisation_energy_eV": 3.66, "bare_electron_affinity_eV": 3.44}, "film": {"formula": "CdS", "space_group": "P6_3mc", "lattice_lengths_A": [4.149, 4.149, 6.761], "face": "(10-10)", "cells_in_the_ending": 1, "outer_planes_before_relaxing": "CdS, CdS at 1.2 Å", "on_the_relaxed_bare_face": "each element's outermost atom lies at a depth of 0.0 Å for S and 0.7 Å for Cd", "note": "The lattice lengths are the unstrained crystal's, and the bare levels the strained film's.", "hse06_gap_eV": 2.19, "r2scan_rvv10_gap_without_spin_orbit_coupling_eV": 1.59, "spin_orbit_coupling_included": true, "bare_ionisation_energy_eV": 6.7, "bare_electron_affinity_eV": 4.51}, "fit": "3 cells of CdS(10-10) on 4 of YNiBi(100), with [0001] along [001], in 82.6 Å² and 156 atoms; the film is strained by +3.3% and −4.9% in the plane and +0.7% along its normal", "values": {"valence_offset_eV": -2.52, "conduction_offset_eV": -0.54, "work_of_separation_J_per_m2": 1.18, "shortest_distance_across_A": 2.22, "interface_dipole_eV": 0.52, "alignment": "a broken gap (type III), with the lower conduction edge in CdS and the higher valence edge in YNiBi"}, "standard_errors": {"valence_offset_eV": 0.2, "conduction_offset_eV": 0.2, "interface_dipole_eV": 0.2}, "definitions": {"valence_offset_eV": "The film's valence edge less the substrate's.", "conduction_offset_eV": "The film's conduction edge less the substrate's.", "work_of_separation_J_per_m2": "The energy to part the interface into two relaxed slabs, with the film still strained.", "shortest_distance_across_A": "The shortest distance between an atom of the substrate and one of the film.", "interface_dipole_eV": "How far joining raises the film's levels against the substrate's, from where a common vacuum level puts them.", "standard_errors": "Rough allowances for tied endings, a field in a slab, charge in r²SCAN's bands or a semimetal's gap on the k-mesh. They aren't statistical, and leave out the method's own error."}, "search": ["the learned potential PET-MAD, with D3's dispersion, relaxed 32 placings, and has a work of separation of 1.20 J/m² for this one", "YNiBi(100) is made neutral by a partly filled outer plane, and ends, before relaxing and in 2 cells of its face, in Ni, Y₂Bi₂ at 1.6 Å", "CdS ends, before relaxing and in one cell of its face, in CdS, CdS at 1.2 Å"], "other_endings": [], "bonding": "shortest distance across 2.22 Å (S–Ni, the film's atom first); contacts within 1.17 times their covalent radii and 0.7 Å of both atoms' shortest: S–Ni 3.6 per nm² at 2.22–2.38 Å, Cd–Ni 3.6 per nm² at 2.69–2.84 Å, S–Y 3.6 per nm² at 2.79–2.86 Å, Cd–Bi 2.4 per nm² at 2.97–3.06 Å, Cd–Y 3.6 per nm² at 3.12–3.51 Å", "structure": {"cell_A": [[4.545, 4.545, 0.0], [-9.09, 9.09, 0.0], [0.0, 0.0, 56.0]], "symbols": "Ni Y Bi Y Bi Ni Ni Y Bi Y Bi Ni Ni Y Bi Y Bi Ni Ni Y Bi Y Bi Ni Ni Y Bi Y Bi Ni Ni Y Bi Y Bi Ni Ni Y Bi Y Bi Ni Ni Y Bi Y Bi Ni Ni Y Bi Y Bi Ni Ni Y Bi Y Bi Ni Ni Y Bi Y Bi Ni Ni Y Bi Y Bi Ni Ni Y Bi Y Bi Ni Ni Y Bi Y Bi Ni Cd S Cd S Cd S Cd S Cd S Cd S Cd S Cd S Cd S Cd S Cd S Cd S Cd S Cd S Cd S Cd S Cd S Cd S Cd S Cd S Cd S Cd S Cd S Cd S Cd S Cd S Cd S Cd S Cd S Cd S Cd S Cd S Cd S Cd S Cd S Cd S", "substrate_atoms": 84, "positions_from_the_learned_potential_A": [[-2.27, 4.55, 6.56], [-0.02, 9.1, 7.79], [2.27, 6.78, 7.65], [0.02, 4.55, 7.79], [2.27, 2.32, 7.65], [0.0, 6.82, 9.34], [0.0, 2.28, 9.34], [-2.27, 6.82, 10.92], [-0.0, 4.55, 10.96], [-2.27, 2.28, 10.92], [-0.0, 0.0, 10.96], [-2.27, 4.54, 12.54], [2.27, 4.54, 12.54], [-4.54, 4.54, 14.15], [-2.27, 2.27, 14.15], [0.0, 4.54, 14.15], [2.27, 2.27, 14.15], [0.0, 6.82, 15.76], [0.0, 2.27, 15.76], [-2.27, 6.82, 17.36], [0.0, 4.54, 17.36], [-2.27, 2.27, 17.36], [0.0, 0.0, 17.36], [-2.27, 4.54, 18.97], [2.27, 4.54, 18.97], [-4.54, 4.54, 20.58], [-2.27, 2.27, 20.58], [0.0, 4.54, 20.58], [2.27, 2.27, 20.58], [0.0, 6.82, 22.18], [0.0, 2.27, 22.18], [-2.28, 6.83, 23.75], [0.02, 4.55, 23.79], [-2.26, 2.26, 23.74], [-4.54, 13.61, 23.82], [-2.23, 4.56, 25.32], [2.27, 4.54, 25.38], [-4.55, 13.55, 27.09], [-2.18, 2.27, 26.89], [0.0, 4.62, 27.1], [2.19, 2.3, 26.97], [-0.07, 2.25, 28.58], [-6.82, 9.1, 6.56], [4.52, 4.55, 7.79], [-2.27, 11.32, 7.65], [-4.52, 9.1, 7.79], [-2.27, 6.87, 7.65], [-4.54, 11.37, 9.34], [-4.54, 6.82, 9.34], [-6.82, 11.36, 10.92], [-4.55, 9.09, 10.96], [-6.82, 6.82, 10.92], [-4.55, 4.55, 10.96], [-6.82, 9.09, 12.54], [-2.27, 9.09, 12.54], [0.0, 0.0, 14.15], [-6.82, 6.82, 14.15], [-4.54, 9.09, 14.15], [-2.27, 6.82, 14.15], [-4.54, 11.36, 15.76], [-4.54, 6.82, 15.76], [2.27, 2.27, 17.36], [-4.54, 9.09, 17.36], [-6.82, 6.82, 17.36], [-4.54, 4.54, 17.36], [-6.82, 9.09, 18.97], [-2.27, 9.09, 18.97], [0.0, 0.0, 20.58], [-6.82, 6.82, 20.58], [-4.54, 9.09, 20.58], [-2.27, 6.82, 20.58], [-4.54, 11.36, 22.18], [-4.54, 6.82, 22.18], [-6.83, 11.34, 23.79], [-4.55, 9.1, 23.86], [-2.28, 11.37, 23.81], [-4.55, 4.55, 23.77], [-6.78, 9.06, 25.5], [-2.31, 9.12, 25.43], [0.06, 8.95, 26.92], [-6.68, 6.76, 27.11], [-4.6, 9.17, 27.29], [-2.28, 6.81, 26.9], [-4.39, 6.53, 28.53], [-6.69, 9.19, 48.72], [-3.77, 12.11, 49.44], [-2.6, 10.25, 48.21], [-4.41, 8.43, 48.05], [1.15, 1.88, 45.61], [3.91, 4.63, 45.7], [-4.12, 11.76, 44.49], [-5.91, 9.97, 44.51], [-6.39, 9.49, 42.07], [-3.64, 12.25, 42.05], [-2.6, 10.25, 40.88], [-4.39, 8.46, 40.89], [1.19, 1.91, 38.45], [3.94, 4.67, 38.43], [-4.12, 11.76, 37.26], [-5.91, 9.97, 37.28], [-6.39, 9.49, 34.84], [-3.64, 12.25, 34.82], [-2.62, 10.22, 33.75], [-4.4, 8.46, 33.79], [1.54, 2.0, 30.81], [-0.27, 0.3, 29.89], [-3.73, 11.6, 29.74], [-5.55, 9.83, 29.86], [-0.63, 3.13, 48.72], [2.29, 6.05, 49.44], [3.46, 4.19, 48.21], [1.65, 2.37, 48.05], [-1.88, 4.91, 45.61], [0.88, 7.66, 45.7], [1.94, 5.7, 44.49], [0.15, 3.91, 44.51], [-0.33, 3.43, 42.07], [2.42, 6.19, 42.05], [3.46, 4.19, 40.88], [1.67, 2.4, 40.89], [-1.84, 4.94, 38.45], [0.91, 7.7, 38.43], [1.94, 5.7, 37.26], [0.15, 3.91, 37.28], [-0.33, 3.43, 34.84], [2.42, 6.19, 34.82], [3.26, 3.99, 34.06], [1.59, 2.3, 33.38], [-1.83, 5.03, 31.19], [0.91, 7.76, 31.22], [1.96, 6.05, 29.76], [0.18, 4.13, 29.83], [-3.66, 6.16, 48.72], [-0.74, 9.08, 49.44], [0.43, 7.22, 48.21], [-1.38, 5.4, 48.05], [-4.91, 7.94, 45.61], [-2.15, 10.69, 45.7], [-1.09, 8.73, 44.49], [-2.88, 6.94, 44.51], [-3.36, 6.46, 42.07], [-0.61, 9.22, 42.05], [0.43, 7.22, 40.88], [-1.36, 5.43, 40.89], [-4.87, 7.97, 38.45], [-2.12, 10.73, 38.43], [-1.09, 8.73, 37.26], [-2.88, 6.94, 37.28], [-3.36, 6.46, 34.84], [-0.61, 9.22, 34.82], [0.41, 7.22, 33.63], [-1.36, 5.41, 33.65], [-4.84, 7.99, 31.41], [-2.11, 10.8, 31.41], [-1.01, 9.01, 29.9], [-2.92, 7.06, 30.13]], "relaxed_positions_A": [[-2.27, 4.55, 6.56], [-0.02, 9.1, 7.79], [2.27, 6.78, 7.65], [0.02, 4.55, 7.79], [2.27, 2.32, 7.65], [0.0, 6.82, 9.34], [0.0, 2.28, 9.34], [-2.27, 6.82, 10.92], [-0.0, 4.55, 10.96], [-2.27, 2.28, 10.92], [-0.0, 0.0, 10.96], [-2.27, 4.54, 12.54], [2.27, 4.54, 12.54], [-4.54, 4.54, 14.15], [-2.27, 2.27, 14.15], [0.0, 4.54, 14.15], [2.27, 2.27, 14.15], [0.0, 6.82, 15.76], [0.0, 2.27, 15.76], [-2.27, 6.82, 17.36], [0.0, 4.54, 17.36], [-2.27, 2.27, 17.36], [0.0, 0.0, 17.36], [-2.27, 4.54, 18.97], [2.27, 4.54, 18.97], [-4.54, 4.54, 20.58], [-2.27, 2.27, 20.58], [0.0, 4.54, 20.58], [2.27, 2.27, 20.58], [0.0, 6.82, 22.18], [0.0, 2.27, 22.18], [-2.28, 6.84, 23.75], [0.01, 4.55, 23.8], [-2.26, 2.27, 23.75], [-4.55, 13.61, 23.82], [-2.24, 4.57, 25.32], [2.27, 4.53, 25.39], [-4.56, 13.55, 27.11], [-2.19, 2.27, 26.9], [0.0, 4.62, 27.1], [2.2, 2.29, 27.0], [-0.07, 2.22, 28.59], [-6.82, 9.1, 6.56], [4.52, 4.55, 7.79], [-2.27, 11.32, 7.65], [-4.52, 9.1, 7.79], [-2.27, 6.87, 7.65], [-4.54, 11.37, 9.34], [-4.54, 6.82, 9.34], [-6.82, 11.36, 10.92], [-4.55, 9.09, 10.96], [-6.82, 6.82, 10.92], [-4.55, 4.55, 10.96], [-6.82, 9.09, 12.54], [-2.27, 9.09, 12.54], [0.0, 0.0, 14.15], [-6.82, 6.82, 14.15], [-4.54, 9.09, 14.15], [-2.27, 6.82, 14.15], [-4.54, 11.36, 15.76], [-4.54, 6.82, 15.76], [2.27, 2.27, 17.36], [-4.54, 9.09, 17.36], [-6.82, 6.82, 17.36], [-4.54, 4.54, 17.36], [-6.82, 9.09, 18.97], [-2.27, 9.09, 18.97], [0.0, 0.0, 20.58], [-6.82, 6.82, 20.58], [-4.54, 9.09, 20.58], [-2.27, 6.82, 20.58], [-4.54, 11.36, 22.18], [-4.54, 6.82, 22.18], [-6.83, 11.34, 23.8], [-4.55, 9.1, 23.86], [-2.27, 11.38, 23.81], [-4.54, 4.55, 23.76], [-6.8, 9.06, 25.49], [-2.28, 9.13, 25.42], [0.08, 8.98, 26.94], [-6.67, 6.77, 27.07], [-4.6, 9.18, 27.24], [-2.25, 6.85, 26.89], [-4.35, 6.58, 28.53], [-6.68, 9.17, 48.71], [-3.76, 12.09, 49.43], [-2.6, 10.23, 48.2], [-4.41, 8.41, 48.04], [1.15, 1.86, 45.6], [3.91, 4.61, 45.69], [-4.11, 11.74, 44.48], [-5.9, 9.95, 44.5], [-6.39, 9.46, 42.06], [-3.63, 12.22, 42.04], [-2.6, 10.22, 40.86], [-4.39, 8.43, 40.88], [1.19, 1.89, 38.44], [3.94, 4.65, 38.42], [-4.11, 11.74, 37.25], [-5.9, 9.95, 37.27], [-6.39, 9.46, 34.83], [-3.63, 12.22, 34.81], [-2.62, 10.18, 33.72], [-4.4, 8.44, 33.79], [1.54, 2.0, 30.73], [-0.28, 0.27, 29.93], [-3.75, 11.58, 29.66], [-5.55, 9.78, 29.85], [-0.62, 3.11, 48.71], [2.3, 6.03, 49.43], [3.46, 4.17, 48.2], [1.65, 2.35, 48.04], [-1.88, 4.89, 45.6], [0.88, 7.64, 45.69], [1.95, 5.68, 44.48], [0.16, 3.89, 44.5], [-0.33, 3.4, 42.06], [2.43, 6.16, 42.04], [3.46, 4.16, 40.86], [1.67, 2.37, 40.88], [-1.84, 4.92, 38.44], [0.91, 7.68, 38.42], [1.95, 5.68, 37.25], [0.16, 3.89, 37.27], [-0.33, 3.4, 34.83], [2.43, 6.16, 34.81], [3.3, 4.0, 33.94], [1.6, 2.28, 33.38], [-1.83, 5.0, 31.19], [0.91, 7.76, 31.21], [1.98, 6.05, 29.74], [0.18, 4.14, 29.85], [-3.65, 6.14, 48.71], [-0.73, 9.06, 49.43], [0.43, 7.2, 48.2], [-1.38, 5.38, 48.04], [-4.91, 7.92, 45.6], [-2.15, 10.67, 45.69], [-1.08, 8.71, 44.48], [-2.87, 6.92, 44.5], [-3.36, 6.43, 42.06], [-0.6, 9.19, 42.04], [0.43, 7.19, 40.86], [-1.36, 5.4, 40.88], [-4.87, 7.95, 38.44], [-2.12, 10.71, 38.42], [-1.08, 8.71, 37.25], [-2.87, 6.92, 37.27], [-3.36, 6.43, 34.83], [-0.6, 9.19, 34.81], [0.41, 7.21, 33.59], [-1.35, 5.39, 33.67], [-4.84, 7.93, 31.38], [-2.15, 10.79, 31.4], [-1.03, 9.04, 29.85], [-2.89, 7.02, 30.13]], "largest_force_eV_per_A": 0.019}, "notes_on_the_results": {"warnings": ["The slab of YNiBi carries a field, by which its levels are put 0.13 eV higher at the interface than in its middle. The values are less sure for that.", "YNiBi's bare levels, and so the dipole, are those of its partly filled plane, and may be far from a real surface's. So may the line-up, where the crystals hardly bond.", "In r²SCAN's narrower gaps the two crystals' bands overlap, so charge that passes between them may make the offsets too small.", "The joined cell has rearranged, moving an atom of S in CdS by 1.3 Å, and another search could end elsewhere."]}, "run_times": ["structure search with the learned potential PET-MAD and D3 (156 atoms): 338 s on 16 vCPUs (AMD EPYC).", "r²SCAN+rVV10 potentials and edges of a bulk crystal in our DFT code, 2 runs (3 to 4 atoms): 5 to 10 s each on 16 vCPUs (AMD EPYC, Intel Xeon).", "HSE06 band edges of a bulk crystal in our DFT code, 2 runs (3 to 4 atoms): 12 to 23 s each on 16 vCPUs (AMD EPYC, Intel Xeon).", "r²SCAN+rVV10 relaxation of a slab in our DFT code, 3 runs (72 to 156 atoms): 44 to 1,888 s each on 16 vCPUs (AMD EPYC, Intel Xeon).", "r²SCAN+rVV10 single point of a slab in our DFT code, 3 runs (72 to 156 atoms): 69 to 619 s each on 16 vCPUs (Intel Xeon)."]}